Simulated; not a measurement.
{"series": "Core-level shifts of Ga in germanium", "what_changes": "its site, its partner and the charge", "about": "These values are gathered from the members' own records, and the series may have further members that aren't given here. A pair of members is compared in the methods that have both. The methods disagree on it if two put it in opposite orders, each by more than any stated margin, and it's otherwise too close to tell if one is within that margin. Signs are counted likewise. A percentage is null where the mean size is within the margin. Agreement between methods doesn't show that they're right.", "quantities": [{"quantity": "its Ga 2p shift, against the line of Ga_Ge(-1) in the same crystal, in eV", "methods_and_checks": ["Each is a ΔSCF shift in VASP, with a whole core hole, on r²SCAN's structure in a cell of 216 sites, and is positive for a higher binding energy. A small v is a vacancy. This method missed its lab check: r²SCAN's shifts of hosts' atoms were a mean 56% off those measured for the same bonds at surfaces, at interfaces and in films, mostly too large at charged defects and too small at neutral ones, and its shifts of guests were 89% off. That of Si–H in silicon had the wrong sign, and no metal's line was checked. With one k-point, atoms that should be alike beside a deep defect in silicon can differ in their places and shifts, and the most shifted of them is the one given. This host's narrow gap probably gives it the same error."], "members": [{"member": "As_Ge–Ga_Ge(0)", "note": "The Ga has 3 Ge at 2.42 Å and 1 As at 2.50 Å.", "r²SCAN": 0.53, "HSE06": 0.54, "PBEsol": 0.47}, {"member": "Bi_Ge–Ga_Ge(0)", "note": "The Ga has 3 Ge at 2.40 Å and 1 Bi at 2.68 Å.", "r²SCAN": 0.46, "HSE06": 0.47, "PBEsol": 0.41}, {"member": "C_Ge–Ga_Ge(-1)", "note": "The Ga has 1 C at 2.09 Å and 3 Ge at 2.49 Å.", "r²SCAN": 0.27, "HSE06": 0.28, "PBEsol": 0.23}, {"member": "Ga_Ge–F_i(0)", "note": "The Ga has 1 F at 1.93 Å and 3 Ge at 2.39 to 2.40 Å.", "r²SCAN": 0.71, "HSE06": 0.71, "PBEsol": 0.61}, {"member": "Ga_Ge–H_i(0)", "note": "The Ga has 1 H at 1.72 Å and 3 Ge at 2.40 Å.", "r²SCAN": 0.73, "HSE06": 0.75, "PBEsol": 0.65}, {"member": "Ga_Ge–Li_i(0)", "note": "The Ga has 4 Ge at 2.39 to 2.48 Å and 1 Li at 2.49 Å.", "r²SCAN": 0.41, "HSE06": 0.42, "PBEsol": 0.37}, {"member": "Ga_Ge–N_Ge(0)", "note": "The Ga has 1 N at 2.18 Å and 3 Ge at 2.48 to 2.49 Å. With the hole the lowest empty level lies only 0.06 eV in PBEsol above the highest filled one, at this k-point. So some charge may have fallen towards that hole, or another final state may lie close by, and this shift is less sure.", "r²SCAN": 0.8, "HSE06": 0.84, "PBEsol": 0.7}, {"member": "Ga_Ge–O_i(-1)", "note": "The Ga has 4 Ge at 2.41 to 2.43 Å.", "r²SCAN": 0.03, "HSE06": 0.03, "PBEsol": 0.02}, {"member": "Ga_Ge–P_Ge(0)", "note": "The Ga has 1 P at 2.41 Å and 3 Ge at 2.43 to 2.44 Å.", "r²SCAN": 0.55, "HSE06": 0.56, "PBEsol": 0.49}, {"member": "Ga_Ge–S_Ge(+1)", "note": "The Ga has 3 Ge at 2.42 Å and 1 S at 2.60 Å. With the hole the lowest empty level lies only 0.14 eV in PBEsol above the highest filled one, at this k-point. So some charge may have fallen towards that hole, or another final state may lie close by, and this shift is less sure.", "r²SCAN": 1.03, "HSE06": 1.07, "PBEsol": 0.92}, {"member": "Ga_Ge–Sb_Ge(0)", "note": "The Ga has 3 Ge at 2.41 Å and 1 Sb at 2.61 Å.", "r²SCAN": 0.44, "HSE06": 0.45, "PBEsol": 0.4}, {"member": "Ga_Ge–Si_Ge(-1)", "note": "The Ga has 1 Si at 2.38 Å and 3 Ge at 2.43 Å.", "r²SCAN": -0.02, "HSE06": -0.02, "PBEsol": -0.02}, {"member": "Ga_Ge–v_Ge(-1)", "note": "The Ga has 3 Ge at 2.42 Å. In the search for starts, another spin was too close to this closed shell to tell which is lower. With the hole the far atoms feel only part of the charge that they do of a hole in the perfect crystal (60% in r²SCAN, 69% in HSE06 and 55% in PBEsol). So some charge may have fallen towards that hole, or another final state may lie close by, and this shift is less sure.", "r²SCAN": 0.49, "HSE06": 0.64, "PBEsol": 0.36}, {"member": "Ga_Ge–v_Ge(-3)", "note": "The Ga has 3 Ge at 2.42 to 2.43 Å. With the hole the lowest empty level lies only 0.19 eV in r²SCAN and 0.16 eV in PBEsol above the highest filled one, at this k-point, and the far atoms feel only part of the charge that they do of a hole in the perfect crystal (63% in r²SCAN, 74% in HSE06 and 55% in PBEsol). So some charge may have fallen towards that hole, or another final state may lie close by, and this shift is less sure.", "r²SCAN": 0.16, "HSE06": 0.29, "PBEsol": 0.04}], "agreement": {"margin": 0.1, "all methods": {"on_each_member's_sign": {"agree": 11, "disagree": 0, "too_close_to_tell": 3}, "on_each_pair's_order": {"agree": 69, "disagree": 0, "too_close_to_tell": 22}}, "HSE06 against r²SCAN": {"on_each_member's_sign": {"agree": 12, "disagree": 0, "too_close_to_tell": 2}, "on_each_pair's_order": {"agree": 73, "disagree": 0, "too_close_to_tell": 18}, "mean_difference": 0.0314, "mean_absolute_difference_as_percent_of_the_mean_size": 6.6, "mean_absolute_difference_in_changes_between_members_as_percent_of_their_mean_size": 12.8}, "PBEsol against r²SCAN": {"on_each_member's_sign": {"agree": 11, "disagree": 0, "too_close_to_tell": 3}, "on_each_pair's_order": {"agree": 71, "disagree": 0, "too_close_to_tell": 20}, "mean_difference": -0.0671, "mean_absolute_difference_as_percent_of_the_mean_size": 14.2, "mean_absolute_difference_in_changes_between_members_as_percent_of_their_mean_size": 13.9}}}]}